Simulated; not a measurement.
{"material": "P-43m Cu₃VSe₄(100) on P4/nmm NdSF(001)", "family": "junctions of semiconductors and insulators", "design": {"substrate": "NdSF", "film": "Cu3VSe4", "fit": 1}, "method": "One abrupt interface between two stoichiometric slabs in vacuum, at 0 K, with the film strained to the substrate. Indices are on the axes of each space group's standard setting. Each crystal was relaxed beforehand in r²SCAN+rVV10 in VASP. The learned potential PET-MAD ranked its faces and endings, and with D3 chose the arrangement, and but for magnetic metals and some other magnets set the film's thinning and inner displacements and each slab's far face, which DFT holds as they are. r²SCAN+rVV10 in our DFT code (PAW, 480 eV, dipole correction) relaxed up to 6 Å on each side of the interface, and the same atoms of each slab alone, for up to three pairs of endings. The values are those of the pair with the highest work of separation less the cost of its two cuts, which is the potential's less what the bare slabs gain in DFT. That pair's bare film is then compared, by its shape, with a table, made once beforehand, of the substrates that this library's calculations relaxed for the same cut of its face. Here the most like of them lies clearly above the lowest in a cell that tiles this one, of those with no more paired anions. So the film is also started from that lowest slab, strained to fit, and relaxed and run in the same way as the search's. It ends 0.22 J/m² lower, so the work of separation, the film's bare levels and the dipole are that film's. The field that carries the film's band edges to the interface in the joined cell is still fitted with the search's own film. Band edges are those of the unstrained bulk crystals in HSE06, plus any spin–orbit shift, lined up by the atoms' potentials in each slab's middle, and followed to the interface along any field there. The spin–orbit shifts of NdSF and Cu₃VSe₄ are from r²SCAN in VASP.", "check_against_measurements": {"summary": "The valence offsets were compared with published measurements on 103 pairs, whatever face was measured, and the conduction offsets on 40, many of them derived from measured gaps. They were 0.91 and 0.93 eV off (root mean square). Half of the valence offsets were within 0.38 eV, but 19 missed by over 1 eV, and the worst by 3.9 eV. Sorted afterwards, those with a face that is said to be made neutral by a partly filled plane, or with a warning of a field, did no better than predicting no change, and those with a gap of over 6 eV were about 1.2 eV off. The work and the dipole are unchecked. About a fifth of the library was added after this comparison: most of its magnets, ordered alloys and semimetals, every crystal of over 24 atoms, and those with Pr, Nd or a noble gas.", "properties": {"valence offset": {"bar": "missed, with a mean error in a change of 0.92 eV, against a bar of 0.35 and 1.76 for predicting no change", "least_change_taken_as_resolved": "0.95 eV"}, "conduction offset": {"bar": "missed, with a mean error in a change of 0.70 eV, against a bar of 0.35 and 1.42 for predicting no change", "least_change_taken_as_resolved": "0.95 eV"}}}, "warnings": ["The 4f electrons of Nd are held in the core, as for a trivalent atom, by pslibrary's PAW files with an added f projector that was set by agreement with VASP.", "In real NdSF, 4f levels can lie inside this gap, which may then be narrower, and neither code has them.", "Nothing tests how far the two crystals would react in time, or whether this interface could be grown. Other faces, endings or oxygen contents can give very different values."], "caution": "Some of these results are doubtful; see the notes after them.", "substrate": {"formula": "NdSF", "space_group": "P4/nmm", "lattice_lengths_A": [3.932, 3.932, 6.899], "face": "(001)", "cells_in_the_ending": 1, "outer_planes_before_relaxing": "S, Nd at 0.9 Å, F₂ at 2.4 Å", "on_the_relaxed_bare_face": "each element's outermost atom lies at a depth of 0.0 Å for S, 0.9 Å for Nd and 2.5 Å for F", "hse06_gap_eV": 2.05, "r2scan_rvv10_gap_without_spin_orbit_coupling_eV": 1.61, "spin_orbit_coupling_included": true, "bare_ionisation_energy_eV": 6.93, "bare_electron_affinity_eV": 4.87}, "film": {"formula": "Cu3VSe4", "space_group": "P-43m", "lattice_lengths_A": [5.546, 5.546, 5.546], "face": "(100)", "cells_in_the_ending": 2, "outer_planes_before_relaxing": "Cu, Se₄ at 1.4 Å, Cu₄V₂ at 2.8 Å", "on_the_relaxed_bare_face": "each element's outermost atom lies at a depth of 0.0 Å for Se, 1.2 Å for Cu and 1.4 Å for V", "note": "The lattice lengths are the unstrained crystal's, and the bare levels the strained film's.", "hse06_gap_eV": 1.7, "r2scan_rvv10_gap_without_spin_orbit_coupling_eV": 0.99, "spin_orbit_coupling_included": true, "bare_ionisation_energy_eV": 5.92, "bare_electron_affinity_eV": 4.22}, "fit": "2 cells of Cu₃VSe₄(100) on 4 of NdSF(001), with [011] along [100], in 61.8 Å² and 136 atoms; the film is strained by +0.3% and +0.3% in the plane and +0.1% along its normal", "values": {"valence_offset_eV": 1.18, "conduction_offset_eV": 0.82, "work_of_separation_J_per_m2": 0.69, "shortest_distance_across_A": 2.33, "interface_dipole_eV": 0.17, "alignment": "staggered (type II), with the lower conduction edge in NdSF and the higher valence edge in Cu₃VSe₄"}, "standard_errors": {}, "definitions": {"valence_offset_eV": "The film's valence edge less the substrate's.", "conduction_offset_eV": "The film's conduction edge less the substrate's.", "work_of_separation_J_per_m2": "The energy to part the interface into two relaxed slabs, with the film still strained.", "shortest_distance_across_A": "The shortest distance between an atom of the substrate and one of the film.", "interface_dipole_eV": "How far joining raises the film's levels against the substrate's, from where a common vacuum level puts them."}, "search": ["the learned potential PET-MAD, with D3's dispersion, relaxed 32 placings, and has a work of separation of 0.93 J/m² for this one, against its own bare slabs", "NdSF ends, before relaxing and in one cell of its face, in S, Nd at 0.9 Å, F₂ at 2.4 Å", "Cu₃VSe₄(100) is made neutral by a partly filled outer plane, and ends, before relaxing and in 2 cells of its face, in Cu, Se₄ at 1.4 Å, Cu₄V₂ at 2.8 Å", "the potential has no spin, and was given La in place of Nd"], "other_endings": [], "bonding": "shortest distance across 2.33 Å (Cu–S, the film's atom first); contacts within 1.17 times their covalent radii and 0.7 Å of both atoms' shortest: Cu–S 3.2 per nm² at 2.33 Å, Se–Nd 6.5 per nm² at 3.37–3.67 Å", "structure": {"cell_A": [[7.864, 0.0, 0.0], [0.0, 7.864, 0.0], [0.0, 0.0, 56.0]], "symbols": "S Nd F F Nd S S Nd F F Nd S S Nd F F Nd S S Nd F F Nd S S Nd F F Nd S S Nd F F Nd S S Nd F F Nd S S Nd F F Nd S S Nd F F Nd S S Nd F F Nd S S Nd F F Nd S S Nd F F Nd S Cu Se Se Se Se Cu Cu V Cu Cu V Se Se Se Se Cu Cu Se Se Se Se Cu Cu V Cu Cu V Se Se Se Se Cu Cu Se Se Se Se Cu Cu V Cu Cu V Se Se Se Se Cu Cu Se Se Se Se Cu Cu V Cu Cu V Se Se Se Se Cu", "substrate_atoms": 72, "positions_from_the_learned_potential_A": [[1.97, 7.86, 6.84], [0.01, 1.96, 7.79], [0.01, 7.86, 9.45], [1.97, 1.96, 9.45], [1.97, 7.86, 11.09], [0.0, 1.97, 11.99], [1.97, 0.0, 14.04], [0.0, 1.97, 14.89], [0.0, 0.0, 16.47], [1.97, 1.97, 16.47], [1.97, 0.0, 18.04], [0.0, 1.97, 18.89], [1.97, 0.0, 20.94], [0.0, 1.95, 21.82], [0.0, 7.86, 23.5], [1.97, 1.94, 23.48], [1.93, 7.86, 25.2], [7.86, 1.99, 26.03], [1.97, 3.93, 6.84], [0.01, 5.89, 7.79], [0.01, 3.93, 9.45], [1.97, 5.89, 9.45], [1.97, 3.93, 11.09], [0.0, 5.9, 11.99], [1.97, 3.93, 14.04], [0.0, 5.9, 14.89], [0.0, 3.93, 16.47], [1.97, 5.9, 16.47], [1.97, 3.93, 18.04], [0.0, 5.9, 18.89], [1.97, 3.93, 20.94], [0.0, 5.91, 21.82], [0.0, 3.93, 23.42], [1.97, 5.92, 23.48], [1.93, 3.93, 25.05], [7.86, 5.88, 26.02], [5.9, 7.86, 6.84], [3.94, 1.96, 7.79], [3.94, 7.86, 9.45], [5.9, 1.96, 9.45], [5.9, 7.86, 11.09], [3.93, 1.97, 11.99], [5.9, 0.0, 14.04], [3.93, 1.97, 14.89], [3.93, 0.0, 16.47], [5.9, 1.97, 16.47], [5.9, 0.0, 18.04], [3.93, 1.97, 18.89], [5.9, 0.0, 20.94], [3.93, 1.96, 21.84], [3.94, 7.86, 23.56], [5.89, 1.94, 23.48], [5.93, 0.0, 25.2], [3.93, 2.04, 26.07], [5.9, 3.93, 6.84], [3.94, 5.89, 7.79], [3.94, 3.93, 9.45], [5.9, 5.89, 9.45], [5.9, 3.93, 11.09], [3.93, 5.9, 11.99], [5.9, 3.93, 14.04], [3.93, 5.9, 14.89], [3.93, 3.93, 16.47], [5.9, 5.9, 16.47], [5.9, 3.93, 18.04], [3.93, 5.9, 18.89], [5.9, 3.93, 20.94], [3.93, 5.91, 21.84], [3.93, 3.93, 23.46], [5.89, 5.92, 23.48], [5.94, 3.93, 25.05], [3.93, 5.83, 26.07], [7.85, 0.0, 49.16], [0.01, 5.9, 48.01], [0.0, 1.97, 48.01], [3.94, 2.08, 48.07], [3.94, 5.79, 48.07], [5.86, 5.91, 46.68], [2.02, 5.92, 46.68], [0.0, 7.86, 46.62], [2.02, 1.95, 46.69], [5.86, 1.95, 46.68], [3.94, 3.93, 46.71], [1.92, 0.0, 45.3], [5.95, 7.86, 45.31], [5.85, 3.93, 45.33], [2.02, 3.93, 45.33], [0.0, 0.0, 43.9], [3.93, 3.94, 43.9], [0.01, 5.95, 42.48], [7.86, 1.92, 42.48], [3.94, 2.02, 42.48], [3.93, 5.85, 42.48], [5.9, 5.9, 41.14], [1.97, 5.9, 41.12], [0.0, 0.0, 41.13], [1.97, 1.97, 41.14], [5.9, 1.97, 41.12], [3.93, 3.93, 41.13], [1.92, 0.01, 39.77], [5.95, 7.86, 39.77], [5.85, 3.94, 39.77], [2.02, 3.93, 39.77], [0.0, 0.0, 38.35], [3.93, 3.94, 38.35], [0.01, 5.95, 36.94], [7.86, 1.92, 36.93], [3.94, 2.02, 36.94], [3.93, 5.85, 36.93], [5.9, 5.9, 35.59], [1.97, 5.9, 35.57], [0.0, 0.0, 35.58], [1.97, 1.97, 35.59], [5.9, 1.97, 35.57], [3.93, 3.93, 35.58], [1.92, 0.01, 34.22], [5.95, 7.86, 34.22], [5.85, 3.94, 34.22], [2.02, 3.93, 34.22], [0.0, 0.01, 32.79], [3.93, 3.94, 32.82], [7.86, 5.96, 31.37], [0.0, 1.91, 31.36], [3.93, 2.01, 31.42], [3.93, 5.87, 31.42], [5.87, 5.95, 30.03], [1.99, 5.95, 30.03], [7.86, 0.01, 29.99], [1.99, 1.92, 30.03], [5.87, 1.92, 30.03], [3.93, 3.94, 30.09], [1.87, 0.01, 28.62], [6.0, 0.01, 28.62], [5.88, 3.93, 28.74], [1.98, 3.94, 28.74], [3.93, 3.92, 27.41]], "relaxed_positions_A": [[1.97, 7.86, 6.84], [0.01, 1.96, 7.79], [0.01, 7.86, 9.45], [1.97, 1.96, 9.45], [1.97, 7.86, 11.09], [0.0, 1.97, 11.99], [1.97, 0.0, 14.04], [0.0, 1.97, 14.89], [0.0, 0.0, 16.47], [1.97, 1.97, 16.47], [1.97, 0.0, 18.04], [0.0, 1.97, 18.89], [1.97, 0.0, 20.94], [0.0, 1.95, 21.8], [0.0, 7.86, 23.39], [1.97, 1.95, 23.37], [1.93, 7.87, 25.04], [7.86, 2.0, 25.85], [1.97, 3.93, 6.84], [0.01, 5.89, 7.79], [0.01, 3.93, 9.45], [1.97, 5.89, 9.45], [1.97, 3.93, 11.09], [0.0, 5.9, 11.99], [1.97, 3.93, 14.04], [0.0, 5.9, 14.89], [0.0, 3.93, 16.47], [1.97, 5.9, 16.47], [1.97, 3.93, 18.04], [0.0, 5.9, 18.89], [1.97, 3.93, 20.94], [0.0, 5.91, 21.8], [0.0, 3.93, 23.32], [1.97, 5.92, 23.37], [1.93, 3.93, 24.88], [7.86, 5.87, 25.85], [5.9, 7.86, 6.84], [3.94, 1.96, 7.79], [3.94, 7.86, 9.45], [5.9, 1.96, 9.45], [5.9, 7.86, 11.09], [3.93, 1.97, 11.99], [5.9, 0.0, 14.04], [3.93, 1.97, 14.89], [3.93, 0.0, 16.47], [5.9, 1.97, 16.47], [5.9, 0.0, 18.04], [3.93, 1.97, 18.89], [5.9, 0.0, 20.94], [3.93, 1.96, 21.81], [3.93, 7.86, 23.46], [5.9, 1.95, 23.37], [5.94, 0.0, 25.04], [3.93, 2.03, 25.87], [5.9, 3.93, 6.84], [3.94, 5.89, 7.79], [3.94, 3.93, 9.45], [5.9, 5.89, 9.45], [5.9, 3.93, 11.09], [3.93, 5.9, 11.99], [5.9, 3.93, 14.04], [3.93, 5.9, 14.89], [3.93, 3.93, 16.47], [5.9, 5.9, 16.47], [5.9, 3.93, 18.04], [3.93, 5.9, 18.89], [5.9, 3.93, 20.94], [3.93, 5.91, 21.81], [3.93, 3.93, 23.35], [5.9, 5.92, 23.37], [5.93, 3.93, 24.88], [3.93, 5.84, 25.87], [7.85, 0.0, 48.95], [0.01, 5.9, 47.8], [0.0, 1.97, 47.8], [3.94, 2.08, 47.86], [3.93, 5.79, 47.86], [5.86, 5.91, 46.47], [2.01, 5.92, 46.47], [0.0, 7.86, 46.41], [2.01, 1.95, 46.48], [5.86, 1.95, 46.47], [3.94, 3.93, 46.5], [1.92, 0.0, 45.09], [5.94, 7.86, 45.1], [5.85, 3.93, 45.12], [2.01, 3.93, 45.12], [-0.0, 0.0, 43.69], [3.93, 3.94, 43.69], [0.0, 5.95, 42.27], [7.86, 1.92, 42.27], [3.94, 2.02, 42.27], [3.92, 5.85, 42.27], [5.9, 5.9, 40.93], [1.97, 5.9, 40.91], [0.0, 0.0, 40.92], [1.96, 1.97, 40.93], [5.9, 1.97, 40.91], [3.93, 3.94, 40.92], [1.92, 0.01, 39.56], [5.95, 7.86, 39.56], [5.85, 3.94, 39.56], [2.02, 3.93, 39.56], [-0.0, 0.0, 38.14], [3.93, 3.94, 38.14], [0.0, 5.95, 36.73], [7.86, 1.92, 36.72], [3.94, 2.02, 36.73], [3.92, 5.85, 36.72], [5.9, 5.9, 35.38], [1.97, 5.9, 35.36], [0.0, 0.0, 35.37], [1.96, 1.97, 35.38], [5.9, 1.97, 35.36], [3.93, 3.94, 35.37], [1.92, 0.01, 34.01], [5.95, 7.86, 34.01], [5.85, 3.94, 34.01], [2.02, 3.93, 34.01], [0.0, 0.01, 32.59], [3.93, 3.94, 32.61], [7.87, 5.96, 31.16], [0.0, 1.92, 31.16], [3.93, 2.0, 31.21], [3.93, 5.87, 31.21], [5.88, 5.96, 29.82], [1.99, 5.96, 29.82], [7.86, 0.01, 29.79], [1.99, 1.92, 29.82], [5.88, 1.92, 29.82], [3.93, 3.94, 29.9], [1.87, 0.01, 28.41], [5.99, 0.0, 28.41], [5.87, 3.94, 28.55], [2.0, 3.94, 28.55], [3.93, 3.93, 27.2]], "largest_force_eV_per_A": 0.023}, "notes_on_the_results": {"warnings": ["Cu₃VSe₄'s bare levels, and so the dipole, are those of its partly filled plane, and may be far from a real surface's. So may the line-up, where the crystals hardly bond.", "Alone, the slab of Cu₃VSe₄ has rearranged, moving an atom of Cu by 3.9 Å. Its bare levels are that slab's, and the work is measured against it.", "The joined cell is the search's own, and wasn't started again from the lower bare film, so it may not be the lowest. A lower one would have a higher work, and could have another line-up and dipole.", "The comparison with measurements had each search's own bare slabs and joined cell, so it doesn't test a work that is found this way."]}, "run_times": ["structure search with the learned potential PET-MAD and D3 (136 atoms): 220 s on 16 vCPUs (Intel Xeon).", "r²SCAN+rVV10 potentials and edges of a bulk crystal in our DFT code, 2 runs (6 to 8 atoms): 4 to 6 s each on 16 vCPUs (AMD EPYC, Intel Xeon).", "HSE06 band edges of a bulk crystal in our DFT code (6 atoms): 16 s on 16 vCPUs (AMD EPYC).", "HSE06 band edges of a bulk crystal in our DFT code (8 atoms): 11 s on 16 vCPUs (Intel Xeon).", "r²SCAN+rVV10 relaxation of a slab in our DFT code, 3 runs (64 to 136 atoms): 85 to 744 s each on 16 vCPUs (Intel Xeon).", "r²SCAN+rVV10 single point of a slab in our DFT code, 3 runs (64 to 136 atoms): 39 to 994 s each on 16 vCPUs (Intel Xeon).", "r²SCAN+rVV10 relaxation of the film that starts from the table's slab in our DFT code (64 atoms): 91 s on 16 vCPUs (Intel Xeon).", "r²SCAN+rVV10 single point of the film that starts from the table's slab in our DFT code (64 atoms): 120 s on 16 vCPUs (Intel Xeon).", "HSE06 band edges of NdSF, at listed points and over the zone, in our DFT code (6 atoms): 10 s on 16 vCPUs (AMD EPYC).", "HSE06 band edges of Cu₃VSe₄, at listed points and over the zone, in our DFT code (8 atoms): 19 s on 16 vCPUs (AMD EPYC)."]}